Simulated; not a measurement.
{"property": "how strain changes a point defect's energies", "host": "rock-salt MgO", "formula": "MgO", "defect": "N on a site of O paired with a vacancy of O", "symbol": "N_O–v_O", "method": "Plane-wave PAW DFT, in a supercell of 160 sites with one k-point away from Γ, Gaussian smearing of 0.01 eV and no symmetry, at 0 K and without vibrations, dispersion or spin–orbit coupling. Each charge starts from its own lowest site, structure and spin, which a search of many sites, rebonded shapes and random moves had found in r²SCAN and HSE06, without strain and with an older build. HSE06 relaxed the atoms to 0.005 eV/Å without strain, and to 0.01 at each strain of the series. DD-r²SCAN and r²SCAN each moved the atoms again, without strain. Each method has its own lattice and elastic constants, and its cutoff's middle is 510 eV in HSE06, 570 eV in DD-r²SCAN and 570 eV in r²SCAN. DD-r²SCAN is a dielectric-dependent global hybrid on r²SCAN, whose 33.3% of exact exchange is the inverse of r²SCAN's optical permittivity. G₀W₀ gives only the slope of the host's gap, on r²SCAN's orbitals and lattice and among 6×6×6 k-points. Each relaxed cell was searched for lower electronic states, with an open shell's net spin held. A strained one starts from the unstrained structure and magnetic order, so another form may come lower under strain. Dipoles come from the stress less the perfect supercell's, averaged over the defect's own symmetry. Charged formation energies have Kumagai and Oba's correction, with r²SCAN's static permittivity and its slope in the strain. Their dipoles take the band edge's own slope, in place of the program's estimated offset.", "known_error": "Against measurements, and as a share of their mean size, HSE06 missed the volumes of 12 dopants in Si, Ge, GaAs and diamond by 20% on average, the pressure shifts of 16 levels in Si, Ge, GaAs and InP by 19%, and the traceless dipoles of 6 defects in Si and diamond by 26%, with every clear sign right. Most of those levels' shifts are largely the band's own. No other host was checked, and so no oxide or nitride.", "definitions": "Strain and stress are positive in tension. The conventional cell's a lies along x and its b in the plane of x and y, and tensors are listed as xx, yy, zz, yz, xz and xy. The elastic dipole is minus the formation energy's slope in the strain, with the atoms' chemical potentials fixed. The relaxation volume is that energy's slope in the pressure, where 1 Å³ is 6.24 meV/GPa. It's the crystal's change of volume at a fixed number of sites. An atom's listed neighbours are only its nearest, and may leave out bonds that are over about a tenth longer. So these volumes and the series leave out the new site that a vacancy's atom may take elsewhere, which its formation volume and enthalpy would include. A charged defect's values depend on where its electrons go, and have the Fermi level tied to the valence band's top unless they name the conduction band. Where a strain splits either edge, dipoles and slopes take its mean, while the series takes the highest valence state and the lowest conduction one. Under biaxial strain the crystal is a film on the named plane with a free face, and under uniaxial stress a bar along the named direction with free sides, both by linear elasticity. Slopes are for the printed orientation under each equivalent plane or direction. The series takes at each sign the one that lowers the energy most, as if the defect could turn. Each charge is oriented and turned by itself, so the difference of two charges' printed slopes needn't be a level's.", "notes": ["By the search it can also take the charge +2 and +5, at which it wasn't strained.", "All the methods share a supercell and k-point that needn't have the host's symmetry. Where an unpaired electron has nearly equal orbitals to choose from, that can pick one or turn the dipole."], "host_crystal": {"space_group": "Fm-3m", "a_b_c_Å": {"HSE06": [4.202, 4.202, 4.202], "DD-r²SCAN": [4.166, 4.166, 4.166], "r²SCAN": [4.204, 4.204, 4.204]}, "volume_per_atom_Å3": {"HSE06": 9.27, "DD-r²SCAN": 9.04, "r²SCAN": 9.29}, "bulk_modulus_GPa": {"HSE06": 167, "DD-r²SCAN": 181, "r²SCAN": 167}, "elastic_constants_in_HSE06_GPa": {"C11": 306, "C12": 97, "C44": 155}, "band_gap_eV": {"HSE06": 6.55, "DD-r²SCAN": 8.94, "r²SCAN": 5.69}, "gap_under_pressure_meV_per_GPa": {"HSE06": 64.5, "DD-r²SCAN": 64.7, "r²SCAN": 61.2, "G₀W₀": 73.0}, "dipole_to_add_per_unit_charge_for_the_conduction_band_in_HSE06_eV": [10.8, 10.8, 10.8, 0.0, 0.0, 0.0]}, "states": [{"charge": 1, "net_spin_μB": 0, "structure_in_HSE06": {"point_group_within_0.1_Å": "mm2", "in_words": "One N has 6 Mg at 2.02 to 2.14 Å, and lies on a site of O, which in the perfect crystal has 6 neighbours at a mean 2.10 Å. A site of O, which in the perfect crystal has 6 neighbours at a mean 2.10 Å, is empty, with 6 Mg at 2.29 Å from its middle.", "nearest_atoms_Å": ["N 1.02 -1.02 0.00", "Mg -0.99 -1.27 0.00", "Mg 1.27 0.99 0.00", "Mg 1.07 -1.08 2.07", "Mg 1.07 -1.08 -2.07", "Mg 1.09 -3.15 0.00", "Mg 3.15 -1.09 0.00", "Mg -3.31 1.01 0.00", "Mg -1.01 3.31 0.00", "Mg -1.00 1.00 -2.29", "Mg -1.00 1.00 2.29"]}, "Bader_charges_and_volumes_in_HSE06": "N -2.39 e and 18.3 Å³; the perfect host's Mg +1.74 e and 4.5 Å³; the perfect host's O -1.74 e and 14.1 Å³", "elastic_dipole_eV": {"HSE06": [6.9, 6.9, 9.1, 0.0, 0.0, 1.5], "DD-r²SCAN": [7.4, 7.4, 9.7, 0.0, 0.0, 1.7], "r²SCAN": [7.0, 7.0, 9.2, 0.0, 0.0, 1.6]}, "relaxation_volume_Å3": {"HSE06": 7.3, "DD-r²SCAN": 7.3, "r²SCAN": 7.5}, "relaxation_volume_with_the_Fermi_level_at_the_conduction_band_Å3": {"HSE06": 17.7, "DD-r²SCAN": 17.6, "r²SCAN": 17.3}, "slopes_of_the_formation_energy": {"meV_per_%_of_biaxial_strain": {"(0 0 1)": {"HSE06": -81, "DD-r²SCAN": -90, "r²SCAN": -85}, "(0 1 0), (1 0 0)": {"HSE06": -116, "DD-r²SCAN": -127, "r²SCAN": -119}}, "meV_per_%_of_strain_under_uniaxial_stress": {"[1 1 0]": {"HSE06": -54, "DD-r²SCAN": -60, "r²SCAN": -57}, "[1 -1 0]": {"HSE06": -23, "DD-r²SCAN": -25, "r²SCAN": -23}, "[1 0 -1], [0 1 1], [1 0 1], [0 1 -1]": {"HSE06": -55, "DD-r²SCAN": -60, "r²SCAN": -57}}}}, {"charge": 0, "net_spin_μB": 1, "structure_in_HSE06": {"point_group_within_0.04_Å": "mm2", "in_words": "One N has 6 Mg at 2.04 to 2.09 Å, and lies on a site of O, which in the perfect crystal has 6 neighbours at a mean 2.10 Å. A site of O, which in the perfect crystal has 6 neighbours at a mean 2.10 Å, is empty, with 6 Mg at 2.19 to 2.21 Å from its middle. The largest moments, in μB, are 0.12 on Mg, 0.12 on Mg, 0.11 on Mg and 0.11 on Mg.", "nearest_atoms_Å": ["N 0.00 -1.04 1.04", "Mg 0.00 1.00 1.17", "Mg 0.00 -1.17 -1.00", "Mg 2.06 -1.06 1.06", "Mg -2.06 -1.06 1.06", "Mg 0.00 -1.07 3.12", "Mg 0.00 -3.12 1.07", "Mg 0.00 1.03 -3.23", "Mg 0.00 3.23 -1.03", "Mg 2.21 1.03 -1.03", "Mg -2.20 1.03 -1.03"]}, "Bader_charges_and_volumes_in_HSE06": "N -2.43 e and 17.0 Å³", "elastic_dipole_eV": {"HSE06": [6.6, 5.5, 5.5, 0.7, 0.0, 0.0], "DD-r²SCAN": [7.1, 5.9, 5.9, 0.8, 0.0, 0.0], "r²SCAN": [6.6, 5.5, 5.5, 0.8, 0.0, 0.0]}, "relaxation_volume_Å3": {"HSE06": 5.6, "DD-r²SCAN": 5.6, "r²SCAN": 5.6}, "slopes_of_the_formation_energy": {"meV_per_%_of_biaxial_strain": {"(0 0 1), (0 1 0)": {"HSE06": -86, "DD-r²SCAN": -95, "r²SCAN": -88}, "(1 0 0)": {"HSE06": -67, "DD-r²SCAN": -75, "r²SCAN": -68}}, "meV_per_%_of_strain_under_uniaxial_stress": {"[1 1 0], [1 -1 0], [1 0 -1], [1 0 1]": {"HSE06": -41, "DD-r²SCAN": -44, "r²SCAN": -42}, "[0 1 1]": {"HSE06": -39, "DD-r²SCAN": -43, "r²SCAN": -40}, "[0 1 -1]": {"HSE06": -25, "DD-r²SCAN": -27, "r²SCAN": -24}}}}, {"charge": -1, "net_spin_μB": 0, "structure_in_HSE06": {"point_group_within_0.1_Å": "mm2", "in_words": "One N has 6 Mg at 2.05 to 2.06 Å, and lies on a site of O, which in the perfect crystal has 6 neighbours at a mean 2.10 Å. A site of O, which in the perfect crystal has 6 neighbours at a mean 2.10 Å, is empty, with 6 Mg at 2.10 to 2.12 Å from its middle.", "nearest_atoms_Å": ["N 0.00 -1.05 1.05", "Mg 0.00 1.00 1.08", "Mg 0.00 -1.07 -1.00", "Mg 0.00 -1.05 3.11", "Mg 0.00 -3.11 1.05", "Mg 2.05 -1.05 1.05", "Mg -2.05 -1.05 1.05", "Mg 0.00 1.05 -3.15", "Mg 0.00 3.15 -1.05", "Mg -2.11 1.04 -1.04", "Mg 2.11 1.04 -1.04"]}, "Bader_charges_and_volumes_in_HSE06": "N -2.44 e and 16.6 Å³", "elastic_dipole_eV": {"HSE06": [7.7, 7.1, 7.1, 0.3, 0.0, 0.0], "DD-r²SCAN": [8.1, 7.6, 7.6, 0.3, 0.0, 0.0], "r²SCAN": [7.5, 7.0, 7.0, 0.3, 0.0, 0.0]}, "relaxation_volume_Å3": {"HSE06": 7.0, "DD-r²SCAN": 6.9, "r²SCAN": 6.9}, "relaxation_volume_with_the_Fermi_level_at_the_conduction_band_Å3": {"HSE06": -3.3, "DD-r²SCAN": -3.5, "r²SCAN": -2.9}, "slopes_of_the_formation_energy": {"meV_per_%_of_biaxial_strain": {"(0 0 1), (0 1 0)": {"HSE06": -102, "DD-r²SCAN": -112, "r²SCAN": -102}, "(1 0 0)": {"HSE06": -93, "DD-r²SCAN": -102, "r²SCAN": -93}}, "meV_per_%_of_strain_under_uniaxial_stress": {"[1 1 0], [1 -1 0], [1 0 -1], [0 1 1], [1 0 1]": {"HSE06": -49, "DD-r²SCAN": -52, "r²SCAN": -48}, "[0 1 -1]": {"HSE06": -41, "DD-r²SCAN": -44, "r²SCAN": -41}}}}], "levels": [{"transition": "(+1/0)", "above_the_valence_band_eV": {"HSE06": 3.16, "DD-r²SCAN": 4.18, "r²SCAN": 2.38}, "growth_of_its_distance_from_the_valence_band_meV_per_GPa": {"HSE06": -11, "DD-r²SCAN": -11, "r²SCAN": -11}, "growth_of_its_distance_from_the_conduction_band_meV_per_GPa": {"HSE06": 75, "DD-r²SCAN": 75, "r²SCAN": 73}}, {"transition": "(0/-1)", "above_the_valence_band_eV": {"HSE06": 4.32, "DD-r²SCAN": 5.6, "r²SCAN": 3.66}, "growth_of_its_distance_from_the_valence_band_meV_per_GPa": {"HSE06": 8, "DD-r²SCAN": 8, "r²SCAN": 8}, "growth_of_its_distance_from_the_conduction_band_meV_per_GPa": {"HSE06": 56, "DD-r²SCAN": 57, "r²SCAN": 53}}], "agreement_of_the_methods": "Each of the defect's volumes and slopes has 3 methods. Of the 23 that aren't close to zero, they agree on every sign, and their range is a median 8% of the largest size. They agree on the order of the charges' volumes. With r²SCAN in a supercell of 350 sites with its own shape and k-point, the relaxation volume of the charge +1 is 7.5 Å³ against 7.5, which differs by 0% of the host's volume per atom. Its dipole's components change by up to 0.1 eV and its principal values by 0.1, of at most 9.2. With r²SCAN in a supercell of 350 sites with its own shape and k-point, the relaxation volume of the charge 0 is 5.7 Å³ against 5.6, which differs by 0% of the host's volume per atom. Its dipole's components change by up to 0.1 eV and its principal values by 0.1, of at most 6.6. With r²SCAN in a supercell of 350 sites with its own shape and k-point, the relaxation volume of the charge -1 is 6.9 Å³ against 6.9, which differs by 0% of the host's volume per atom. Its dipole's components change by up to 0.0 eV and its principal values by 0.0, of at most 7.5.", "series_in_HSE06": {"hydrostatic_pressure": {"volume_change_%": [-1.5, 0.0, 1.5], "pressure_GPa": [2.59, 0.0, -2.42], "band_gap_eV": [6.718, 6.554, 6.395], "charge_+1": {"change_in_formation_energy_meV": [112, 0, -114], "the_same_at_the_conduction_band_meV": [276, 0, -273], "mean_distance_from_N_to_its_6_nearest_Mg_Å": [2.068, 2.077, 2.085], "mean_distance_from_an_empty_site_of_O_to_its_neighbours_Å": [2.276, 2.292, 2.308]}, "charge_0": {"change_in_formation_energy_meV": [87, 0, -89], "mean_distance_from_N_to_its_6_nearest_Mg_Å": [2.053, 2.062, 2.071], "mean_distance_from_an_empty_site_of_O_to_its_neighbours_Å": [2.188, 2.203, 2.219]}, "charge_-1": {"change_in_formation_energy_meV": [108, 0, -110], "mean_distance_from_N_to_its_6_nearest_Mg_Å": [2.045, 2.055, 2.064], "mean_distance_from_an_empty_site_of_O_to_its_neighbours_Å": [2.098, 2.112, 2.127]}, "(+1/0)_above_the_valence_band_eV": [3.133, 3.158, 3.183], "(0/-1)_above_the_valence_band_eV": [4.338, 4.317, 4.296]}, "biaxial_strain_on_(0 0 1)_unless_another_is_named": {"strain_%": [-2.0, -1.0, 0.0, 1.0, 2.0], "stress_GPa": [-7.76, -3.63, 0.0, 3.2, 6.02], "volume_change_per_unit_strain": 1.36, "band_gap_eV": [6.792, 6.671, 6.554, 6.392, 6.232], "rise_of_the_valence_top_beyond_its_mean_slope_meV": [51, 29, 0, 15, 28], "charge_+1": {"plane": ["(0 0 1)", "(0 0 1)", null, "(0 1 0)", "(0 1 0)"], "change_in_formation_energy_meV": [205, 107, 0, -100, -206], "the_same_at_the_conduction_band_meV": [443, 224, 0, -263, -529], "mean_distance_from_N_to_its_6_nearest_Mg_Å": [2.06, 2.068, 2.077, 2.085, 2.093], "mean_distance_from_an_empty_site_of_O_to_its_neighbours_Å": [2.264, 2.278, 2.292, 2.307, 2.323]}, "charge_0": {"plane": ["(1 0 0)", "(1 0 0)", null, "(0 0 1)", "(0 0 1)"], "change_in_formation_energy_meV": [123, 64, 0, -89, -181], "mean_distance_from_N_to_its_6_nearest_Mg_Å": [2.045, 2.054, 2.062, 2.07, 2.078], "mean_distance_from_an_empty_site_of_O_to_its_neighbours_Å": [2.176, 2.19, 2.203, 2.217, 2.232]}, "charge_-1": {"plane": ["(1 0 0)", "(1 0 0)", null, "(0 0 1)", "(0 0 1)"], "change_in_formation_energy_meV": [114, 60, 0, -122, -251], "mean_distance_from_N_to_its_6_nearest_Mg_Å": [2.037, 2.046, 2.055, 2.063, 2.07], "mean_distance_from_an_empty_site_of_O_to_its_neighbours_Å": [2.087, 2.099, 2.112, 2.126, 2.139]}, "(+1/0)_above_the_valence_band_eV": [3.076, 3.116, 3.158, 3.17, 3.183], "(0/-1)_above_the_valence_band_eV": [4.308, 4.312, 4.317, 4.284, 4.247]}, "uniaxial_stress_along_[1 1 0]_unless_another_is_named": {"strain_%": [-1.0, 0.0, 1.0], "stress_GPa": [-3.36, 0.0, 3.15], "volume_change_per_unit_strain": 0.65, "band_gap_eV": [6.59, 6.554, 6.438], "rise_of_the_valence_top_beyond_its_mean_slope_meV": [33, 0, 45], "charge_+1": {"direction": ["[1 -1 0]", null, "[1 0 -1]"], "change_in_formation_energy_meV": [51, 0, -11], "the_same_at_the_conduction_band_meV": [87, 0, -127], "mean_distance_from_N_to_its_6_nearest_Mg_Å": [2.075, 2.077, 2.081], "mean_distance_from_an_empty_site_of_O_to_its_neighbours_Å": [2.285, 2.292, 2.299]}, "charge_0": {"direction": ["[0 1 -1]", null, "[1 1 0]"], "change_in_formation_energy_meV": [23, 0, -43], "mean_distance_from_N_to_its_6_nearest_Mg_Å": [2.059, 2.062, 2.066], "mean_distance_from_an_empty_site_of_O_to_its_neighbours_Å": [2.196, 2.203, 2.21]}, "charge_-1": {"direction": ["[0 1 -1]", null, "[1 1 0]"], "change_in_formation_energy_meV": [7, 0, -96], "mean_distance_from_N_to_its_6_nearest_Mg_Å": [2.051, 2.055, 2.059], "mean_distance_from_an_empty_site_of_O_to_its_neighbours_Å": [2.106, 2.112, 2.119]}, "(+1/0)_above_the_valence_band_eV": [3.13, 3.158, 3.127], "(0/-1)_above_the_valence_band_eV": [4.301, 4.317, 4.264]}}, "run_times": ["HSE06 relaxation and search for lower states of the perfect supercell, in the DFT code (160 atoms): 27 s on one H100.", "HSE06 relaxation and search for lower states, in the DFT code, 3 runs (159 atoms): 1,039 to 1,685 s each on 16 vCPUs (AMD EPYC 9755, Intel Xeon 6975P-C).", "HSE06 relaxations and searches for lower states under strain of the perfect supercell, in the DFT code (160 atoms): 40 s on one H100.", "HSE06 relaxations and searches for lower states under strain of the perfect supercell, in the DFT code, 7 runs (160 atoms): 38 to 85 s each on one H200.", "HSE06 relaxations and searches for lower states under strain, in the DFT code, 3 runs (159 atoms): 5,247 to 17,740 s each on 16 vCPUs (AMD EPYC, Intel Xeon).", "DD-r²SCAN relaxation and search for lower states of the perfect supercell, in the DFT code (160 atoms): 33 s on one H200.", "DD-r²SCAN relaxation and search for lower states, in the DFT code, 3 runs (159 atoms): 35 to 54 s each on one H100.", "r²SCAN relaxation and search for lower states of the perfect supercell, in the DFT code (160 atoms): 104 s on 8 vCPUs (AMD EPYC).", "r²SCAN relaxation and search for lower states, in the DFT code, 3 runs (159 atoms): 243 to 535 s each on 8 vCPUs (AMD EPYC, Intel Xeon).", "r²SCAN relaxation and search for lower states of the perfect supercell, in the DFT code (350 atoms): 237 s on 32 vCPUs (Intel Xeon).", "r²SCAN relaxation and search for lower states, in the DFT code, 3 runs (349 atoms): 286 to 987 s each on 32 vCPUs (Intel Xeon)."]}